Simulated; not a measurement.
{"material": "P6₃mc ZnO(0001)A on R-3m RbLuO₂(0001)", "family": "junctions of semiconductors and insulators", "design": {"substrate": "RbLuO2", "film": "ZnO", "fit": 1}, "method": "One abrupt interface between two stoichiometric slabs in vacuum, at 0 K, with the film strained to the substrate. Indices are on the axes of each space group's standard setting. Each crystal was relaxed beforehand in r²SCAN+rVV10 in VASP. The learned potential PET-MAD ranked its faces and endings, and with D3 chose the arrangement, and but for magnetic metals and some other magnets set the film's thinning and inner displacements and each slab's far face, which DFT holds as they are. r²SCAN+rVV10 in our DFT code (PAW, 480 eV, dipole correction) relaxed up to 6 Å on each side of the interface, and the same atoms of each slab alone, for up to three pairs of endings. The values are those of the pair with the highest work of separation less the cost of its two cuts, which is the potential's less what the bare slabs gain in DFT. Band edges are those of the unstrained bulk crystals in HSE06, plus any spin–orbit shift from r²SCAN in VASP, lined up by the atoms' potentials in each slab's middle, and followed to the interface along any field there.", "check_against_measurements": {"summary": "The valence offsets were compared with published measurements on 103 pairs, whatever face was measured, and the conduction offsets on 40, many of them derived from measured gaps. They were 0.91 and 0.93 eV off (root mean square). Half of the valence offsets were within 0.38 eV, but 19 missed by over 1 eV, and the worst by 3.9 eV. Sorted afterwards, those with a face that is said to be made neutral by a partly filled plane, or with a warning of a field, did no better than predicting no change, and those with a gap of over 6 eV were about 1.2 eV off. The work and the dipole are unchecked. About a fifth of the library was added after this comparison: most of its magnets, ordered alloys and semimetals, every crystal of over 24 atoms, and those with Pr, Nd or a noble gas.", "properties": {"valence offset": {"bar": "missed, with a mean error in a change of 0.92 eV, against a bar of 0.35 and 1.76 for predicting no change", "least_change_taken_as_resolved": "0.95 eV"}, "conduction offset": {"bar": "missed, with a mean error in a change of 0.70 eV, against a bar of 0.35 and 1.42 for predicting no change", "least_change_taken_as_resolved": "0.95 eV"}}}, "known_limit": "Where our DFT code holds a lanthanide's 4f shell in the core, it uses pslibrary's PAW files with an added f projector. That projector was set by agreement with VASP, so a repeat in VASP isn't wholly independent.", "warnings": ["The 4f electrons of Lu are held in the core, as for a trivalent atom, by pslibrary's PAW files with an added f projector that was set by agreement with VASP.", "Nothing tests how far the two crystals would react in time, or whether this interface could be grown. Other faces, endings or oxygen contents can give very different values."], "caution": "Some of these results are doubtful; see the notes after them.", "substrate": {"formula": "RbLuO2", "space_group": "R-3m", "lattice_lengths_A": [3.366, 3.366, 19.334], "face": "(0001)", "cells_in_the_ending": 2, "outer_planes_before_relaxing": "Rb, O₂ at 2.1 Å", "on_the_relaxed_bare_face": "each element's outermost atom lies at a depth of 0.0 Å for Rb, 1.8 Å for O and 2.9 Å for Lu", "hse06_gap_eV": 5.17, "r2scan_rvv10_gap_without_spin_orbit_coupling_eV": 4.17, "spin_orbit_coupling_included": true, "bare_ionisation_energy_eV": 2.18, "bare_electron_affinity_eV": -2.99}, "film": {"formula": "ZnO", "space_group": "P6_3mc", "lattice_lengths_A": [3.232, 3.232, 5.202], "face": "(0001)A", "cells_in_the_ending": 4, "outer_planes_before_relaxing": "O, Zn₄ at 2.0 Å, O₄ at 2.6 Å", "on_the_relaxed_bare_face": "each element's outermost atom lies at a depth of 0.0 Å for O and 1.0 Å for Zn", "note": "The lattice lengths are the unstrained crystal's, and the bare levels the strained film's.", "hse06_gap_eV": 2.52, "r2scan_rvv10_gap_without_spin_orbit_coupling_eV": 1.19, "spin_orbit_coupling_included": true, "bare_ionisation_energy_eV": 7.11, "bare_electron_affinity_eV": 4.59}, "fit": "4 cells of ZnO(0001)A on 4 of RbLuO₂(0001), with [1-210] along [1-210], in 39.3 Å² and 120 atoms; the film is strained by +4.2% and +4.2% in the plane and −4.7% along its normal", "values": {"valence_offset_eV": -1.36, "conduction_offset_eV": -4.01, "work_of_separation_J_per_m2": 0.67, "shortest_distance_across_A": 2.86, "interface_dipole_eV": 3.58, "alignment": "staggered (type II), with the lower conduction edge in ZnO and the higher valence edge in RbLuO₂"}, "standard_errors": {"valence_offset_eV": 0.2, "conduction_offset_eV": 0.2, "interface_dipole_eV": 0.2}, "definitions": {"valence_offset_eV": "The film's valence edge less the substrate's.", "conduction_offset_eV": "The film's conduction edge less the substrate's.", "work_of_separation_J_per_m2": "The energy to part the interface into two relaxed slabs, with the film still strained.", "shortest_distance_across_A": "The shortest distance between an atom of the substrate and one of the film.", "interface_dipole_eV": "How far joining raises the film's levels against the substrate's, from where a common vacuum level puts them.", "standard_errors": "Rough allowances for tied endings, a field in a slab, charge in r²SCAN's bands or a semimetal's gap on the k-mesh. They aren't statistical, and leave out the method's own error."}, "search": ["the learned potential PET-MAD, with D3's dispersion, relaxed 32 placings of 2 pairs of endings, and has a work of separation of 1.03 J/m² for this one", "RbLuO₂(0001) is made neutral by a partly filled outer plane, and ends, before relaxing and in 2 cells of its face, in Rb, O₂ at 2.1 Å", "ZnO(0001)A is made neutral by a partly filled outer plane, and ends, before relaxing and in 4 cells of its face, in O, Zn₄ at 2.0 Å, O₄ at 2.6 Å"], "other_endings": ["in the same DFT with ZnO ending in Zn₃, O₄ at 0.6 Å, Zn₄ at 2.6 Å, which ranks 0.09 J/m² behind: valence offset −1.87 eV, conduction offset −4.52 eV, dipole +2.63 eV and work of separation 0.89 J/m², with a bare ionisation energy of 6.68 eV for ZnO and O–Rb nearest across (its joined cell's furthest atom, of Rb, moved 1.96 Å; less sure, for a field in a slab, charge in r²SCAN's own bands, states deep in a bare slab's gap and a rearranged joined cell)"], "bonding": "shortest distance across 2.86 Å (O–Rb, the film's atom first); contacts within 1.17 times their covalent radii and 0.7 Å of both atoms' shortest: O–Rb 5.1 per nm² at 2.86 Å", "structure": {"cell_A": [[-6.733, 0.0, 0.0], [3.366, -5.831, 0.0], [0.0, 0.0, 56.0]], "symbols": "Rb O O Lu Lu O O Rb Rb O O Lu Lu O O Rb Rb O O Lu Lu O O Rb Rb O O Lu Lu O O Rb Rb O O Lu Lu O O Rb Rb O O Lu Lu O O Rb O O O Zn Zn Zn Zn O O O O Zn Zn Zn Zn O O O O Zn Zn Zn Zn O O O O Zn Zn Zn Zn O O O O Zn Zn Zn Zn O O O O Zn Zn Zn Zn O O O O Zn Zn Zn Zn O O O O Zn Zn Zn Zn O O O O Zn Zn Zn Zn O", "substrate_atoms": 48, "positions_from_the_learned_potential_A": [[-1.78, -2.97, 6.66], [-3.33, -3.86, 8.62], [-0.05, -3.92, 8.54], [0.01, -1.94, 9.62], [-1.7, -4.87, 9.72], [-1.67, -2.91, 10.85], [-0.03, -0.01, 10.81], [0.0, -3.89, 12.9], [-3.37, -3.89, 12.9], [-1.68, -4.86, 15.01], [0.0, -1.94, 15.01], [-3.37, -5.83, 16.12], [-1.68, -2.92, 16.12], [0.0, -3.89, 17.23], [-3.37, -3.89, 17.23], [0.0, -1.94, 19.34], [-1.68, -4.86, 19.34], [-1.7, -2.92, 21.33], [-3.35, -5.82, 21.36], [-3.38, -3.9, 22.59], [0.0, -3.88, 22.51], [-0.04, -1.97, 23.57], [-1.65, -4.84, 23.62], [-1.65, -2.88, 25.65], [-3.46, -0.06, 6.66], [-5.01, -0.95, 8.62], [-1.74, -1.0, 8.54], [1.69, -4.85, 9.62], [-3.38, -1.95, 9.72], [0.02, -5.82, 10.85], [1.66, -2.93, 10.81], [-1.68, -0.97, 12.9], [-5.05, -0.97, 12.9], [-3.37, -1.94, 15.01], [1.68, -4.86, 15.01], [-5.05, -2.92, 16.12], [-0.0, -5.83, 16.12], [-1.68, -0.97, 17.23], [-5.05, -0.97, 17.23], [1.68, -4.86, 19.34], [-3.37, -1.94, 19.34], [-3.38, -0.01, 21.33], [-5.04, -2.9, 21.36], [-5.07, -0.98, 22.59], [-1.68, -0.97, 22.5], [1.64, -4.88, 23.57], [-3.33, -1.92, 23.62], [0.06, -5.8, 25.65], [-0.5, -0.27, 49.34], [-3.8, -0.27, 49.34], [1.21, -3.24, 49.34], [-0.18, -2.06, 48.87], [-2.15, -5.48, 48.87], [1.22, -5.15, 48.95], [-4.13, -2.07, 48.87], [-0.48, -2.24, 46.94], [-2.15, -5.13, 46.94], [1.22, -5.15, 46.9], [-3.82, -2.24, 46.94], [-2.15, -3.2, 46.41], [-0.49, -0.27, 46.42], [-3.81, -0.27, 46.42], [1.21, -3.23, 46.42], [-2.15, -3.2, 44.43], [-0.47, -0.29, 44.43], [-3.83, -0.29, 44.43], [1.22, -3.2, 44.43], [-0.47, -2.23, 43.95], [-2.15, -5.15, 43.95], [1.22, -5.15, 43.95], [-3.83, -2.23, 43.95], [-0.47, -2.23, 41.95], [-2.15, -5.15, 41.95], [1.21, -5.15, 41.95], [-3.84, -2.23, 41.95], [-2.15, -3.2, 41.47], [-0.47, -0.29, 41.47], [-3.84, -0.29, 41.47], [1.21, -3.2, 41.47], [-2.15, -3.2, 39.47], [-0.47, -0.29, 39.47], [-3.83, -0.29, 39.47], [1.22, -3.2, 39.47], [-0.47, -2.23, 38.99], [-2.15, -5.15, 38.99], [1.22, -5.15, 38.99], [-3.83, -2.23, 38.99], [-0.47, -2.23, 36.99], [-2.15, -5.15, 36.99], [1.21, -5.15, 36.99], [-3.84, -2.23, 36.99], [-2.15, -3.2, 36.51], [-0.47, -0.29, 36.51], [-3.84, -0.29, 36.51], [1.21, -3.2, 36.51], [-2.15, -3.2, 34.52], [-0.47, -0.29, 34.52], [-3.83, -0.29, 34.52], [1.22, -3.2, 34.52], [-0.47, -2.23, 34.03], [-2.15, -5.15, 34.03], [1.22, -5.15, 34.03], [-3.83, -2.23, 34.03], [-0.43, -2.25, 32.02], [-2.15, -5.14, 32.03], [1.21, -5.1, 32.02], [-3.87, -2.25, 32.02], [-2.15, -3.16, 31.67], [-0.5, -0.3, 31.69], [-3.8, -0.3, 31.67], [1.22, -3.2, 31.35], [-2.14, -3.26, 29.66], [-0.41, -0.25, 29.69], [-3.88, -0.24, 29.66], [1.22, -3.19, 29.28], [-0.64, -2.11, 29.01], [-2.15, -5.14, 29.62], [1.23, -5.35, 29.01], [-3.65, -2.12, 29.0], [-2.15, -1.25, 27.87]], "relaxed_positions_A": [[-1.78, -2.97, 6.66], [-3.33, -3.86, 8.62], [-0.05, -3.92, 8.54], [0.01, -1.94, 9.62], [-1.7, -4.87, 9.72], [-1.67, -2.91, 10.85], [-0.03, -0.01, 10.81], [0.0, -3.89, 12.9], [-3.37, -3.89, 12.9], [-1.68, -4.86, 15.01], [0.0, -1.94, 15.01], [-3.37, -5.83, 16.12], [-1.68, -2.92, 16.12], [0.0, -3.89, 17.23], [-3.37, -3.89, 17.23], [0.0, -1.94, 19.34], [-1.68, -4.86, 19.34], [-1.71, -2.93, 21.41], [-3.35, -5.82, 21.45], [-3.38, -3.9, 22.62], [-0.0, -3.89, 22.51], [-0.05, -1.97, 23.57], [-1.65, -4.84, 23.64], [-1.61, -2.86, 25.6], [-3.46, -0.06, 6.66], [-5.01, -0.95, 8.62], [-1.74, -1.0, 8.54], [1.69, -4.85, 9.62], [-3.38, -1.95, 9.72], [0.02, -5.82, 10.85], [1.66, -2.93, 10.81], [-1.68, -0.97, 12.9], [-5.05, -0.97, 12.9], [-3.37, -1.94, 15.01], [1.68, -4.86, 15.01], [-5.05, -2.92, 16.12], [0.0, -5.83, 16.12], [-1.68, -0.97, 17.23], [-5.05, -0.97, 17.23], [1.68, -4.86, 19.34], [-3.37, -1.94, 19.34], [-3.39, -0.02, 21.41], [-5.03, -2.91, 21.45], [-5.07, -0.98, 22.62], [-1.68, -0.97, 22.51], [1.64, -4.89, 23.57], [-3.33, -1.92, 23.65], [0.09, -5.79, 25.6], [-0.49, -0.26, 49.36], [-3.8, -0.26, 49.36], [1.22, -3.23, 49.37], [-0.17, -2.05, 48.9], [-2.14, -5.47, 48.9], [1.22, -5.13, 48.97], [-4.12, -2.06, 48.89], [-0.48, -2.23, 46.96], [-2.14, -5.12, 46.96], [1.22, -5.14, 46.92], [-3.81, -2.23, 46.96], [-2.14, -3.19, 46.44], [-0.49, -0.26, 46.44], [-3.8, -0.26, 46.44], [1.22, -3.22, 46.44], [-2.15, -3.19, 44.46], [-0.46, -0.28, 44.46], [-3.83, -0.28, 44.46], [1.22, -3.19, 44.46], [-0.46, -2.22, 43.98], [-2.14, -5.14, 43.98], [1.22, -5.14, 43.98], [-3.83, -2.22, 43.98], [-0.46, -2.22, 41.98], [-2.15, -5.14, 41.98], [1.22, -5.14, 41.98], [-3.83, -2.22, 41.98], [-2.15, -3.19, 41.5], [-0.46, -0.28, 41.5], [-3.83, -0.28, 41.5], [1.22, -3.19, 41.5], [-2.15, -3.19, 39.5], [-0.46, -0.28, 39.5], [-3.83, -0.28, 39.5], [1.22, -3.19, 39.5], [-0.46, -2.22, 39.02], [-2.14, -5.14, 39.02], [1.22, -5.14, 39.02], [-3.83, -2.22, 39.02], [-0.46, -2.22, 37.02], [-2.15, -5.14, 37.02], [1.22, -5.14, 37.02], [-3.83, -2.22, 37.02], [-2.15, -3.19, 36.54], [-0.46, -0.28, 36.54], [-3.83, -0.28, 36.54], [1.22, -3.19, 36.54], [-2.15, -3.19, 34.54], [-0.46, -0.28, 34.54], [-3.83, -0.28, 34.54], [1.22, -3.19, 34.54], [-0.46, -2.22, 34.06], [-2.14, -5.14, 34.06], [1.22, -5.14, 34.06], [-3.83, -2.22, 34.06], [-0.42, -2.25, 32.06], [-2.14, -5.14, 32.07], [1.22, -5.09, 32.06], [-3.87, -2.24, 32.06], [-2.15, -3.15, 31.67], [-0.5, -0.3, 31.69], [-3.79, -0.3, 31.67], [1.22, -3.19, 31.34], [-2.14, -3.25, 29.69], [-0.41, -0.25, 29.71], [-3.88, -0.25, 29.69], [1.22, -3.19, 29.28], [-0.65, -2.1, 29.0], [-2.14, -5.14, 29.62], [1.23, -5.35, 29.0], [-3.64, -2.11, 28.98], [-2.14, -1.25, 27.89]], "largest_force_eV_per_A": 0.011}, "notes_on_the_results": {"warnings": ["Alone, the slab of RbLuO₂ carries a field, by which its bare levels were moved 0.13 eV.", "Alone, the slab of RbLuO₂ has states deep in its gap, as a face that isn't fully reconstructed does. Its bare levels, the dipole and the work may therefore be far from a real surface's, and so may the line-up where the crystals hardly bond.", "The slab of ZnO carries a field, by which its levels are put 0.36 eV higher at the interface than in its middle. The values are less sure for that.", "Alone, the slab of ZnO has states deep in its gap, as a face that isn't fully reconstructed does. Its bare levels, the dipole and the work may therefore be far from a real surface's, and so may the line-up where the crystals hardly bond.", "In r²SCAN's narrower gaps the two crystals' bands overlap, so charge that passes between them may make the offsets too small.", "The joined cell has rearranged, moving an atom of O in ZnO by 2.1 Å, and another search could end elsewhere.", "Alone, the slab of ZnO has rearranged, moving an atom of O by 2.1 Å, much as in the joined cell. Its bare levels are that slab's, and the work is measured against it."]}, "run_times": ["structure search with the learned potential PET-MAD and D3 (120 atoms): 260 s on 16 vCPUs (AMD EPYC).", "r²SCAN+rVV10 potentials and edges of a bulk crystal in our DFT code (4 atoms): 2 s on 16 vCPUs (AMD EPYC).", "HSE06 band edges of a bulk crystal in our DFT code (4 atoms): 14 s on 16 vCPUs (AMD EPYC).", "r²SCAN+rVV10 potentials and edges of a bulk crystal in our DFT code (4 atoms): 4 s on 16 vCPUs (AMD EPYC).", "HSE06 band edges of a bulk crystal in our DFT code (4 atoms): 13 s on 16 vCPUs (Intel Xeon).", "r²SCAN+rVV10 relaxation of a slab in our DFT code, 3 runs (48 to 120 atoms): 383 to 4,735 s each on 16 vCPUs (AMD EPYC, Intel Xeon).", "r²SCAN+rVV10 single point of a slab in our DFT code, 3 runs (48 to 120 atoms): 67 to 1,717 s each on 16 vCPUs (AMD EPYC).", "r²SCAN+rVV10 relaxation of a slab in our DFT code, 2 runs (72 atoms): 86 to 176 s each on 16 vCPUs (AMD EPYC).", "r²SCAN+rVV10 single point of a slab in our DFT code, 2 runs (72 atoms): 34 to 49 s each on 16 vCPUs (AMD EPYC)."]}